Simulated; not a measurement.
{"formula": "Fr3Ca2I2Br5", "space_group": "I4/mmm", "property": "orbital make-up of the electronic states", "method": {"name": "r²SCAN+rVV10, with Löwdin's projections of the states", "program": "our DFT code", "known_error": "In our tests on 61 crystals, our DFT code and VASP agreed within 0.05 eV on a centre and 1 point on a share nine times in ten, but another choice of orbitals often changes a share by 10 to 60% of itself, and typically moves a centre by 0.1 eV, or by 0.3 for an early metal's d and 0.7 for a metal's p."}, "notes": ["Our DFT code projects the states on free atoms' orbitals, made orthogonal by Löwdin's method, and our own script averages over energy, so counts and shares are approximate.", "A shell's centre is the mean energy of the middle 80% of its filled states, over all its element's atoms, and its marks are the means around their 10% and 90% points. Its count includes its share of the bonds, so a formally empty shell has one too.", "Energies are from the valence-band top, and states are counted down to −17 eV. A shell may have gaps between its marks, so its centre is a mean and needn't be a level. Weight in a distant band can pull a mark far out, and the centre too.", "The shares of the highest filled and the lowest empty state are means over any states that are degenerate with them. Those within 0.3 eV can differ, since a flatter band nearby can outweigh that state.", "The empty d shell of Ca is projected on for the shares, and not for the counts.", "The d shell of Ca is wide enough to take in part of the neighbours' states, so its weight in the filled states can be too high.", "These states are calculated without spin–orbit coupling, which would split Br 4p and I 5p.", "The remaining notes are on the crystal's structure and ground state.", "Nearly all the compounds of Fr from which the hull is built are copies of like elements' compounds, so a missing competing phase is likelier than usual.", "The gap of a halide in r²SCAN+rVV10 is typically 25 to 35% too narrow, by our tests.", "With spin–orbit coupling a gap in r²SCAN+rVV10 is usually too narrow, so it needn't be nearer the real one than the gap without."], "caution": "Some of these results are doubtful; see the notes after them.", "structure": {"cell": {"a": 5.685, "c": 30.47}, "sites": [["Fr", "2a", 0, 0, 0], ["Fr", "4e", 0, 0, 0.1769], ["Ca", "4e", 0, 0, 0.4061], ["I", "4e", 0, 0, 0.3043], ["Br", "2b", 0, 0, 0.5], ["Br", "8g", 0, 0.5, 0.0908]], "relaxed_in": "r²SCAN+rVV10", "starting_structure": "a guess, made by putting other elements into another crystal's structure, with its cell estimated from like compounds, by learned potentials and a fit to DFT's volumes"}, "values": {"filled_shells": {"I 5p": {"electrons_per_atom": 5.7, "centre_eV": -0.37, "lower_mark_eV": -1.1, "upper_mark_eV": -0.1}, "Br 4p": {"electrons_per_atom": 5.8, "centre_eV": -1.48, "lower_mark_eV": -2.4, "upper_mark_eV": -0.6}}, "shares_within_0.3_eV_of_the_valence_band_top_percent": {"I 5p": 84, "Br 4p": 13, "Ca 3d": 1, "the rest": 3}, "shares_within_0.3_eV_of_the_conduction_band_bottom_percent": {"Ca 3d": 34, "Br 4p": 1, "I 5p": 1, "the rest": 65}, "shares_of_the_highest_filled_state_percent": {"I 5p": 85, "Br 4p": 12, "the rest": 2}, "shares_of_the_lowest_empty_state_percent": {"the rest": 100}}, "ground_state": {"method": "r²SCAN+rVV10", "program": "our DFT code", "energy_above_hull_meV_per_atom": 0, "magnetic_order": "none"}, "notes_on_the_results": {"notes": ["The rest of the states lies in shells that aren't named, such as most elements' outer s, or in no orbital, as between the atoms. At the conduction-band bottom it is so large that the named shells are a poor description. Most metals' empty p shells aren't projected on, so their neighbours' counts and shares take in part of that weight."]}, "run_times": {"this_property": ["Our DFT code, r²SCAN+rVV10 single point with density of states, 2 runs (12 atoms, 5×5×5 k-mesh, 10×10×10 k-mesh for the density of states): 54 to 66 s each on 16 vCPUs (Intel Xeon).", "Of these, the runs added for the analysis of the shells (methods run: r²SCAN+rVV10) used 18 vCPU-minutes.", "Of these, the runs added for the analysis of the band edges (methods run: r²SCAN+rVV10) used 14 vCPU-minutes.", "A calculation may also rest on runs that weren't added for it."]}}